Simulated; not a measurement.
{"series": "Ordered monolayers: R = undecyl; Si–H* + R–CH=CH₂ → Si–CH₂CH₂R*", "what_changes": "the face", "about": "These values are gathered from the members' own records, and the series may have further members that aren't given here. A pair of members is compared in the methods that have both. The methods disagree on it if two put it in opposite orders, each by more than any stated margin, and it's otherwise too close to tell if one is within that margin. Signs are counted likewise. A percentage is null where the mean size is within the margin. Agreement between methods doesn't show that they're right.", "quantities": [{"quantity": "the energy of the equation, per molecule, in eV", "methods_and_checks": ["Plane-wave PAW DFT in VASP 6.6.1, at 0 K with no vibrations. rev-vdW-DF2 relaxed the structures, and r²SCAN+rVV10, optB88-vdW and BEEF-vdW are single points on those. Each member's value is that of its density nearest to close packing, of up to three, leaving out any so crowded that a sparser layer is over 0.1 eV lower per molecule and lower even per area, and if possible any with an unbound molecule. Its note gives that density, which also moves its values. These calculations missed our marks against measured monolayers, as their changes of work function are off by 69 to 87%, mostly too negative, and their energies are unchecked. A second, harder search of 55 random layers found a packing over 0.1 eV lower for 3 of them, by up to 0.3 eV (16%). It moved their changes of work function, which depend strongly on the packing, by about 0.14 eV (12%) on average, and by up to 1.6 eV."], "members": [{"member": "Si(100)-(2×1), with one H on each dimer atom", "note": "At 3.38 molecules per nm².", "rev-vdW-DF2": -2.29, "r²SCAN+rVV10": -2.38, "optB88-vdW": -2.66, "BEEF-vdW": -1.72}, {"member": "Si(111), with one H on each top Si atom", "note": "At 3.91 molecules per nm².", "rev-vdW-DF2": -2.25, "r²SCAN+rVV10": -2.35, "optB88-vdW": -2.63, "BEEF-vdW": -1.67}], "agreement": {"margin": 0.1, "all methods": {"on_each_member's_sign": {"agree": 2, "disagree": 0}, "on_each_pair's_order": {"agree": 0, "disagree": 0, "too_close_to_tell": 1}}, "r²SCAN+rVV10 against rev-vdW-DF2": {"on_each_member's_sign": {"agree": 2, "disagree": 0}, "on_each_pair's_order": {"agree": 0, "disagree": 0, "too_close_to_tell": 1}, "mean_difference": -0.095, "mean_absolute_difference_as_percent_of_the_mean_size": 4.2, "mean_absolute_difference_in_changes_between_members_as_percent_of_their_mean_size": null}, "optB88-vdW against rev-vdW-DF2": {"on_each_member's_sign": {"agree": 2, "disagree": 0}, "on_each_pair's_order": {"agree": 0, "disagree": 0, "too_close_to_tell": 1}, "mean_difference": -0.375, "mean_absolute_difference_as_percent_of_the_mean_size": 16.5, "mean_absolute_difference_in_changes_between_members_as_percent_of_their_mean_size": null}, "BEEF-vdW against rev-vdW-DF2": {"on_each_member's_sign": {"agree": 2, "disagree": 0}, "on_each_pair's_order": {"agree": 0, "disagree": 0, "too_close_to_tell": 1}, "mean_difference": 0.575, "mean_absolute_difference_as_percent_of_the_mean_size": 25.3, "mean_absolute_difference_in_changes_between_members_as_percent_of_their_mean_size": null}}}, {"quantity": "the change of work function, in eV", "methods_and_checks": ["Plane-wave PAW DFT in VASP 6.6.1, at 0 K with no vibrations. rev-vdW-DF2 relaxed the structures, and r²SCAN+rVV10, optB88-vdW and BEEF-vdW are single points on those. Each member's value is that of its density nearest to close packing, of up to three, leaving out any so crowded that a sparser layer is over 0.1 eV lower per molecule and lower even per area, and if possible any with an unbound molecule. Its note gives that density, which also moves its values. These calculations missed our marks against measured monolayers, as their changes of work function are off by 69 to 87%, mostly too negative, and their energies are unchecked. A second, harder search of 55 random layers found a packing over 0.1 eV lower for 3 of them, by up to 0.3 eV (16%). It moved their changes of work function, which depend strongly on the packing, by about 0.14 eV (12%) on average, and by up to 1.6 eV."], "members": [{"member": "Si(100)-(2×1), with one H on each dimer atom", "note": "At 3.38 molecules per nm².", "rev-vdW-DF2": -0.62, "r²SCAN+rVV10": -0.62, "optB88-vdW": -0.62, "BEEF-vdW": -0.63}, {"member": "Si(111), with one H on each top Si atom", "note": "At 3.91 molecules per nm².", "rev-vdW-DF2": -0.65, "r²SCAN+rVV10": -0.65, "optB88-vdW": -0.66, "BEEF-vdW": -0.66}], "agreement": {"margin": 0.3, "all methods": {"on_each_member's_sign": {"agree": 2, "disagree": 0}, "on_each_pair's_order": {"agree": 0, "disagree": 0, "too_close_to_tell": 1}}, "r²SCAN+rVV10 against rev-vdW-DF2": {"on_each_member's_sign": {"agree": 2, "disagree": 0}, "on_each_pair's_order": {"agree": 0, "disagree": 0, "too_close_to_tell": 1}, "mean_difference": 0.0, "mean_absolute_difference_as_percent_of_the_mean_size": 0.0, "mean_absolute_difference_in_changes_between_members_as_percent_of_their_mean_size": null}, "optB88-vdW against rev-vdW-DF2": {"on_each_member's_sign": {"agree": 2, "disagree": 0}, "on_each_pair's_order": {"agree": 0, "disagree": 0, "too_close_to_tell": 1}, "mean_difference": -0.005, "mean_absolute_difference_as_percent_of_the_mean_size": 0.8, "mean_absolute_difference_in_changes_between_members_as_percent_of_their_mean_size": null}, "BEEF-vdW against rev-vdW-DF2": {"on_each_member's_sign": {"agree": 2, "disagree": 0}, "on_each_pair's_order": {"agree": 0, "disagree": 0, "too_close_to_tell": 1}, "mean_difference": -0.01, "mean_absolute_difference_as_percent_of_the_mean_size": 1.6, "mean_absolute_difference_in_changes_between_members_as_percent_of_their_mean_size": null}}}]}